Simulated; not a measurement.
{"series": "Thermal ALD from Ni(tmeda)Cl2 and SiCl4 and then H2", "what_changes": "the film or its face", "about": "These values are gathered from the members' own records, and the series may have further members that aren't given here. A pair of members is compared in the methods that have both. The methods disagree on it if two put it in opposite orders, each by more than any stated margin, and it's otherwise too close to tell if one is within that margin. Signs are counted likewise. A percentage is null where the mean size is within the margin. Agreement between methods doesn't show that they're right.", "quantities": [{"quantity": "the lowest temperature at which the precursor by itself goes on depositing its metal, or a carbide, nitride, oxide or phosphide of it, in K", "methods_and_checks": ["Our own mean-field simulations of thermal ALD on one face of the film, every 25 °C from 50 to 650 °C, with rate constants from plane-wave DFT: rev-vdW-DF2's structures and vibrations, and each functional's single points. Doses are 10 Pa of the precursor for 2 s and 100 Pa of each co-reactant for 10 s. optB88-vdW is close kin to rev-vdW-DF2, and RPBE has no dispersion, which can give a molecule a false barrier to landing. The model has only the film's own surface and buries free carbon only where a quantity says so, so it can miss the decomposition that ends a real window. It assumes that by-products never return, so that an uphill cycle can run, that a dose of Si or B limits itself, and that just one layer of a compound film can react in a cycle, and mixes freely. It also assumes that H and a co-reactant's own species don't crowd the precursor's, though in DFT's layers they do. Many windows rest on that, so a note gives rev-vdW-DF2's value with shared crowding where it differs. Each cycle has its own list of steps, whose choice can change a carbon-bearing precursor's growth hundreds of times, and decide whether there is any. A full layer can jam, since a step's products need their whole size in it, which can give a false lack of growth. Growth counts as the film's where it's near its composition, the precursor doesn't go on depositing with its residues, and no one foreign solid stays favoured, with over one atom a nm² of its foreign elements on the face, through all the doses (in unlimited growth, the precursor's) of the last cycle, or of most of the last ones where they swing. One usually is after some dose, so a real film may be impure. Growth doesn't count as self-limited where a longer dose of the precursor, or of a co-reactant with Al or Zn, was found to raise the deposit steeply, to several layers. All four functionals put every checked deposition from a halide, a carbonyl or RuO4 too far uphill, by about half of its enthalpy's mean size, so a lack of growth, or etching, may be false even where they agree. This model missed our pass mark against published processes (70% of each outcome right, and temperatures within 50 K, better than guessing their median and 75% in order). So did an earlier version, whose cases guided its changes. It ran at its own doses, on flat faces, and is fitted to no case, but wasn't built blind to any. Growth counted, self-limited or not, at any temperature that the paper tried, unless one foreign solid stayed favoured. The figures are rev-vdW-DF2's. Its new cases are too few for a pass. Of 6 processes that grew the metal, it grew it in 3, but all of those are just old cases with one more dose. In 6 that grew an oxide or a nitride, it grew no metal, but nothing else either. For 7 precursors, its temperatures of decomposition were a mean 219 K from the published ones (42% of the absolute temperature; +162 K with its sign), or 120 K (23%; +40 K) if their carbon can become graphite, against 85 K for guessing their median. Many of the published ones are only upper bounds, and one is disputed. On the old cases, which are no test of the changes, it grew the metal in 19 of the 24 that did (RPBE in 4, and rev-vdW-DF2 in 2 if every adsorbate crowds every other), and wrongly in 3 of the 11 that didn't. It was off by 78 K (16%; +58 K) in 18 lowest reported temperatures of growth, against 47 K for guessing, and by 267 K (50%; +255 K) in 8 of decomposition, or 126 K (24%; +37 K) with graphite, against 86 K. Temperatures outside 50 to 650 °C count as those ends, and without graphite 9 of the 15 precursors didn't decompose below 650 °C. Most of the processes that grew the metal burn the ligands of Ru, Rh or Ir, and none confirms the model's growth from a chloride, or of a silicide or an aluminide. The model also missed our pass mark on published processes for Co, Cu, Ni, Pt, W and four nitrides, with no silicide or aluminide among them. They were listed beforehand, but the model was then changed after runs on closely related cycles, and a few weren't calculated. In rev-vdW-DF2 it grew the metal in 13 of 15 that did (7 if every adsorbate crowds every other, and 4 in RPBE), though two of those were only a Cu precursor's own decomposition. The count stayed at 13 until more of nitrogen's steps were added, which made it 14, but that came after these results had been seen, so the gain is no test. It grew the metal in just 2 of 12 more that had been set aside as poorer tests. It grew a conducting nitride in 2 of 10 that did, and only from 450 °C. Of 28 that gave an oxide, another nitride or nothing, it wrongly grew the conductor in 11 (4 with that crowding), and nothing in 14. With O₂ or O₃ as the only co-reactant, all 12 processes of Co, Cu, Ni and W really gave oxides, but it gave the metal in 7. It was off by a mean 122 K (23% of the absolute temperature; +89 K with its sign) in 11 lowest reported temperatures of growth, most of all on the nitrides, against 79 K for guessing their median. In 11 temperatures of decomposition, many only bounds and none on Cu or Ni, it was off by 264 K (51%; +264 K), or 135 K (26%; +84 K) with graphite, against 66 K. Those figures count as 650 °C the 2 that didn't grow below that, and the 7 that didn't decompose (1 with graphite)."], "members": [{"member": "NiSi(010)", "note": "Any metal from the precursor by itself grows at this compound face's rates, though it would soon cover the face, so such growth may be false. The precursor's carbon has no sink in the model's main runs, so any that stays shuts the face, and limits the growth by assumption. A lack of deposition by the precursor alone, or a window's upper end, is therefore no sign that it's stable. Only bare C atoms and chains become graphite, so any other fragments can jam the face, and delay that by over 100 K. Each functional takes free Ni(tmeda)Cl2 at its own lowest spin, with 0 unpaired electrons in rev-vdW-DF2, but 2 in r²SCAN+rVV10 and 2 in RPBE. On the face they all began from rev-vdW-DF2's spin, so one that favours another may bind it too weakly, by up to several tenths of an eV. Near or below the simulated amounts of Ni*, DFT's layers rebuild the face or react, so their saturation is unsure, and a real face may go on reacting."}, {"member": "NiSi(111)", "note": "No temperature can be given in r²SCAN+rVV10 and RPBE. With shared crowding, 898 K. Any metal from the precursor by itself grows at this compound face's rates, though it would soon cover the face, so such growth may be false. The precursor's carbon has no sink in the model's main runs, so any that stays shuts the face, and limits the growth by assumption. A lack of deposition by the precursor alone, or a window's upper end, is therefore no sign that it's stable. In the other limit, if its carbon can also become graphite with no barrier, which may be too easy, the precursor alone first goes on depositing at 650 °C in rev-vdW-DF2. Only bare C atoms and chains become graphite, so any other fragments can jam the face, and delay that by over 100 K. Each functional takes free Ni(tmeda)Cl2 at its own lowest spin, with 0 unpaired electrons in rev-vdW-DF2, but 2 in r²SCAN+rVV10 and 2 in RPBE. On the face they all began from rev-vdW-DF2's spin, so one that favours another may bind it too weakly, by up to several tenths of an eV.", "rev-vdW-DF2": 923.0, "optB88-vdW": 873.0}, {"member": "NiSi₂(111)", "note": "With shared crowding, 898 K. Any metal from the precursor by itself grows at this compound face's rates, though it would soon cover the face, so such growth may be false. The precursor's carbon has no sink in the model's main runs, so any that stays shuts the face, and limits the growth by assumption. A lack of deposition by the precursor alone, or a window's upper end, is therefore no sign that it's stable. In the other limit, if its carbon can also become graphite with no barrier, which may be too easy, the precursor alone first goes on depositing at 575 °C in rev-vdW-DF2. Only bare C atoms and chains become graphite, so any other fragments can jam the face, and delay that by over 100 K. Each functional takes free Ni(tmeda)Cl2 at its own lowest spin, with 0 unpaired electrons in rev-vdW-DF2, but 2 in r²SCAN+rVV10 and 2 in RPBE. On the face they all began from rev-vdW-DF2's spin, so one that favours another may bind it too weakly, by up to several tenths of an eV. Near or below the simulated amounts of Ni* and Cl*, DFT's layers rebuild the face or react, so their saturation is unsure, and a real face may go on reacting.", "rev-vdW-DF2": 848.0, "r²SCAN+rVV10": 848.0, "optB88-vdW": 848.0, "RPBE": 723.0}, {"member": "δ-Ni₂Si(100)", "note": "With shared crowding, 673 K. Any metal from the precursor by itself grows at this compound face's rates, though it would soon cover the face, so such growth may be false. The precursor's carbon has no sink in the model's main runs, so any that stays shuts the face, and limits the growth by assumption. A lack of deposition by the precursor alone, or a window's upper end, is therefore no sign that it's stable. In the other limit, if its carbon can also become graphite with no barrier, which may be too easy, the precursor alone first goes on depositing at 350 °C in rev-vdW-DF2. Only bare C atoms and chains become graphite, so any other fragments can jam the face, and delay that by over 100 K. NiCl2 leaves as fast as its vapour pressure in the model allows at 350 to 375 °C in r²SCAN+rVV10. That rate is an upper bound, and the pressure can be several powers of ten off, so any etching, onset or end of growth there is unsure. Each functional takes free Ni(tmeda)Cl2 at its own lowest spin, with 0 unpaired electrons in rev-vdW-DF2, but 2 in r²SCAN+rVV10 and 2 in RPBE. On the face they all began from rev-vdW-DF2's spin, so one that favours another may bind it too weakly, by up to several tenths of an eV.", "rev-vdW-DF2": 623.0, "r²SCAN+rVV10": 723.0, "optB88-vdW": 673.0, "RPBE": 848.0}]}, {"quantity": "the lowest temperature at which one dose of the precursor by itself leaves a C atom a nm² in broken ligands, in K", "methods_and_checks": ["Our own mean-field simulations of thermal ALD on one face of the film, every 25 °C from 50 to 650 °C, with rate constants from plane-wave DFT: rev-vdW-DF2's structures and vibrations, and each functional's single points. Doses are 10 Pa of the precursor for 2 s and 100 Pa of each co-reactant for 10 s. optB88-vdW is close kin to rev-vdW-DF2, and RPBE has no dispersion, which can give a molecule a false barrier to landing. The model has only the film's own surface and buries free carbon only where a quantity says so, so it can miss the decomposition that ends a real window. It assumes that by-products never return, so that an uphill cycle can run, that a dose of Si or B limits itself, and that just one layer of a compound film can react in a cycle, and mixes freely. It also assumes that H and a co-reactant's own species don't crowd the precursor's, though in DFT's layers they do. Many windows rest on that, so a note gives rev-vdW-DF2's value with shared crowding where it differs. Each cycle has its own list of steps, whose choice can change a carbon-bearing precursor's growth hundreds of times, and decide whether there is any. A full layer can jam, since a step's products need their whole size in it, which can give a false lack of growth. Growth counts as the film's where it's near its composition, the precursor doesn't go on depositing with its residues, and no one foreign solid stays favoured, with over one atom a nm² of its foreign elements on the face, through all the doses (in unlimited growth, the precursor's) of the last cycle, or of most of the last ones where they swing. One usually is after some dose, so a real film may be impure. Growth doesn't count as self-limited where a longer dose of the precursor, or of a co-reactant with Al or Zn, was found to raise the deposit steeply, to several layers. All four functionals put every checked deposition from a halide, a carbonyl or RuO4 too far uphill, by about half of its enthalpy's mean size, so a lack of growth, or etching, may be false even where they agree. This model missed our pass mark against published processes (70% of each outcome right, and temperatures within 50 K, better than guessing their median and 75% in order). So did an earlier version, whose cases guided its changes. It ran at its own doses, on flat faces, and is fitted to no case, but wasn't built blind to any. Growth counted, self-limited or not, at any temperature that the paper tried, unless one foreign solid stayed favoured. The figures are rev-vdW-DF2's. Its new cases are too few for a pass. Of 6 processes that grew the metal, it grew it in 3, but all of those are just old cases with one more dose. In 6 that grew an oxide or a nitride, it grew no metal, but nothing else either. For 7 precursors, its temperatures of decomposition were a mean 219 K from the published ones (42% of the absolute temperature; +162 K with its sign), or 120 K (23%; +40 K) if their carbon can become graphite, against 85 K for guessing their median. Many of the published ones are only upper bounds, and one is disputed. On the old cases, which are no test of the changes, it grew the metal in 19 of the 24 that did (RPBE in 4, and rev-vdW-DF2 in 2 if every adsorbate crowds every other), and wrongly in 3 of the 11 that didn't. It was off by 78 K (16%; +58 K) in 18 lowest reported temperatures of growth, against 47 K for guessing, and by 267 K (50%; +255 K) in 8 of decomposition, or 126 K (24%; +37 K) with graphite, against 86 K. Temperatures outside 50 to 650 °C count as those ends, and without graphite 9 of the 15 precursors didn't decompose below 650 °C. Most of the processes that grew the metal burn the ligands of Ru, Rh or Ir, and none confirms the model's growth from a chloride, or of a silicide or an aluminide. The model also missed our pass mark on published processes for Co, Cu, Ni, Pt, W and four nitrides, with no silicide or aluminide among them. They were listed beforehand, but the model was then changed after runs on closely related cycles, and a few weren't calculated. In rev-vdW-DF2 it grew the metal in 13 of 15 that did (7 if every adsorbate crowds every other, and 4 in RPBE), though two of those were only a Cu precursor's own decomposition. The count stayed at 13 until more of nitrogen's steps were added, which made it 14, but that came after these results had been seen, so the gain is no test. It grew the metal in just 2 of 12 more that had been set aside as poorer tests. It grew a conducting nitride in 2 of 10 that did, and only from 450 °C. Of 28 that gave an oxide, another nitride or nothing, it wrongly grew the conductor in 11 (4 with that crowding), and nothing in 14. With O₂ or O₃ as the only co-reactant, all 12 processes of Co, Cu, Ni and W really gave oxides, but it gave the metal in 7. It was off by a mean 122 K (23% of the absolute temperature; +89 K with its sign) in 11 lowest reported temperatures of growth, most of all on the nitrides, against 79 K for guessing their median. In 11 temperatures of decomposition, many only bounds and none on Cu or Ni, it was off by 264 K (51%; +264 K), or 135 K (26%; +84 K) with graphite, against 66 K. Those figures count as 650 °C the 2 that didn't grow below that, and the 7 that didn't decompose (1 with graphite)."], "members": [{"member": "NiSi(010)", "note": "None up to 923 K in rev-vdW-DF2 and RPBE. Any metal from the precursor by itself grows at this compound face's rates, though it would soon cover the face, so such growth may be false. The precursor's carbon has no sink in the model's main runs, so any that stays shuts the face, and limits the growth by assumption. A lack of deposition by the precursor alone, or a window's upper end, is therefore no sign that it's stable. Only bare C atoms and chains become graphite, so any other fragments can jam the face, and delay that by over 100 K. Each functional takes free Ni(tmeda)Cl2 at its own lowest spin, with 0 unpaired electrons in rev-vdW-DF2, but 2 in r²SCAN+rVV10 and 2 in RPBE. On the face they all began from rev-vdW-DF2's spin, so one that favours another may bind it too weakly, by up to several tenths of an eV. Near or below the simulated amounts of Ni*, DFT's layers rebuild the face or react, so their saturation is unsure, and a real face may go on reacting.", "optB88-vdW": 723.0}, {"member": "NiSi(111)", "note": "None up to 923 K in rev-vdW-DF2, r²SCAN+rVV10, optB88-vdW and RPBE. Any metal from the precursor by itself grows at this compound face's rates, though it would soon cover the face, so such growth may be false. The precursor's carbon has no sink in the model's main runs, so any that stays shuts the face, and limits the growth by assumption. A lack of deposition by the precursor alone, or a window's upper end, is therefore no sign that it's stable. In the other limit, if its carbon can also become graphite with no barrier, which may be too easy, the precursor alone first goes on depositing at 650 °C in rev-vdW-DF2. Only bare C atoms and chains become graphite, so any other fragments can jam the face, and delay that by over 100 K. Each functional takes free Ni(tmeda)Cl2 at its own lowest spin, with 0 unpaired electrons in rev-vdW-DF2, but 2 in r²SCAN+rVV10 and 2 in RPBE. On the face they all began from rev-vdW-DF2's spin, so one that favours another may bind it too weakly, by up to several tenths of an eV."}, {"member": "NiSi₂(111)", "note": "None up to 923 K in rev-vdW-DF2, r²SCAN+rVV10 and optB88-vdW. Any metal from the precursor by itself grows at this compound face's rates, though it would soon cover the face, so such growth may be false. The precursor's carbon has no sink in the model's main runs, so any that stays shuts the face, and limits the growth by assumption. A lack of deposition by the precursor alone, or a window's upper end, is therefore no sign that it's stable. In the other limit, if its carbon can also become graphite with no barrier, which may be too easy, the precursor alone first goes on depositing at 575 °C in rev-vdW-DF2. Only bare C atoms and chains become graphite, so any other fragments can jam the face, and delay that by over 100 K. Each functional takes free Ni(tmeda)Cl2 at its own lowest spin, with 0 unpaired electrons in rev-vdW-DF2, but 2 in r²SCAN+rVV10 and 2 in RPBE. On the face they all began from rev-vdW-DF2's spin, so one that favours another may bind it too weakly, by up to several tenths of an eV. Near or below the simulated amounts of Ni* and Cl*, DFT's layers rebuild the face or react, so their saturation is unsure, and a real face may go on reacting.", "RPBE": 923.0}, {"member": "δ-Ni₂Si(100)", "note": "None up to 923 K in RPBE. Any metal from the precursor by itself grows at this compound face's rates, though it would soon cover the face, so such growth may be false. The precursor's carbon has no sink in the model's main runs, so any that stays shuts the face, and limits the growth by assumption. A lack of deposition by the precursor alone, or a window's upper end, is therefore no sign that it's stable. In the other limit, if its carbon can also become graphite with no barrier, which may be too easy, the precursor alone first goes on depositing at 350 °C in rev-vdW-DF2. Only bare C atoms and chains become graphite, so any other fragments can jam the face, and delay that by over 100 K. NiCl2 leaves as fast as its vapour pressure in the model allows at 350 to 375 °C in r²SCAN+rVV10. That rate is an upper bound, and the pressure can be several powers of ten off, so any etching, onset or end of growth there is unsure. Each functional takes free Ni(tmeda)Cl2 at its own lowest spin, with 0 unpaired electrons in rev-vdW-DF2, but 2 in r²SCAN+rVV10 and 2 in RPBE. On the face they all began from rev-vdW-DF2's spin, so one that favours another may bind it too weakly, by up to several tenths of an eV.", "r²SCAN+rVV10": 598.0, "optB88-vdW": 648.0}]}, {"quantity": "the lowest temperature at which the precursor by itself goes on depositing if its carbon can also become graphite with no barrier, in K", "methods_and_checks": ["Our own mean-field simulations of thermal ALD on one face of the film, every 25 °C from 50 to 650 °C, with rate constants from plane-wave DFT: rev-vdW-DF2's structures and vibrations, and each functional's single points. Doses are 10 Pa of the precursor for 2 s and 100 Pa of each co-reactant for 10 s. optB88-vdW is close kin to rev-vdW-DF2, and RPBE has no dispersion, which can give a molecule a false barrier to landing. The model has only the film's own surface and buries free carbon only where a quantity says so, so it can miss the decomposition that ends a real window. It assumes that by-products never return, so that an uphill cycle can run, that a dose of Si or B limits itself, and that just one layer of a compound film can react in a cycle, and mixes freely. It also assumes that H and a co-reactant's own species don't crowd the precursor's, though in DFT's layers they do. Many windows rest on that, so a note gives rev-vdW-DF2's value with shared crowding where it differs. Each cycle has its own list of steps, whose choice can change a carbon-bearing precursor's growth hundreds of times, and decide whether there is any. A full layer can jam, since a step's products need their whole size in it, which can give a false lack of growth. Growth counts as the film's where it's near its composition, the precursor doesn't go on depositing with its residues, and no one foreign solid stays favoured, with over one atom a nm² of its foreign elements on the face, through all the doses (in unlimited growth, the precursor's) of the last cycle, or of most of the last ones where they swing. One usually is after some dose, so a real film may be impure. Growth doesn't count as self-limited where a longer dose of the precursor, or of a co-reactant with Al or Zn, was found to raise the deposit steeply, to several layers. All four functionals put every checked deposition from a halide, a carbonyl or RuO4 too far uphill, by about half of its enthalpy's mean size, so a lack of growth, or etching, may be false even where they agree. This model missed our pass mark against published processes (70% of each outcome right, and temperatures within 50 K, better than guessing their median and 75% in order). So did an earlier version, whose cases guided its changes. It ran at its own doses, on flat faces, and is fitted to no case, but wasn't built blind to any. Growth counted, self-limited or not, at any temperature that the paper tried, unless one foreign solid stayed favoured. The figures are rev-vdW-DF2's. Its new cases are too few for a pass. Of 6 processes that grew the metal, it grew it in 3, but all of those are just old cases with one more dose. In 6 that grew an oxide or a nitride, it grew no metal, but nothing else either. For 7 precursors, its temperatures of decomposition were a mean 219 K from the published ones (42% of the absolute temperature; +162 K with its sign), or 120 K (23%; +40 K) if their carbon can become graphite, against 85 K for guessing their median. Many of the published ones are only upper bounds, and one is disputed. On the old cases, which are no test of the changes, it grew the metal in 19 of the 24 that did (RPBE in 4, and rev-vdW-DF2 in 2 if every adsorbate crowds every other), and wrongly in 3 of the 11 that didn't. It was off by 78 K (16%; +58 K) in 18 lowest reported temperatures of growth, against 47 K for guessing, and by 267 K (50%; +255 K) in 8 of decomposition, or 126 K (24%; +37 K) with graphite, against 86 K. Temperatures outside 50 to 650 °C count as those ends, and without graphite 9 of the 15 precursors didn't decompose below 650 °C. Most of the processes that grew the metal burn the ligands of Ru, Rh or Ir, and none confirms the model's growth from a chloride, or of a silicide or an aluminide. The model also missed our pass mark on published processes for Co, Cu, Ni, Pt, W and four nitrides, with no silicide or aluminide among them. They were listed beforehand, but the model was then changed after runs on closely related cycles, and a few weren't calculated. In rev-vdW-DF2 it grew the metal in 13 of 15 that did (7 if every adsorbate crowds every other, and 4 in RPBE), though two of those were only a Cu precursor's own decomposition. The count stayed at 13 until more of nitrogen's steps were added, which made it 14, but that came after these results had been seen, so the gain is no test. It grew the metal in just 2 of 12 more that had been set aside as poorer tests. It grew a conducting nitride in 2 of 10 that did, and only from 450 °C. Of 28 that gave an oxide, another nitride or nothing, it wrongly grew the conductor in 11 (4 with that crowding), and nothing in 14. With O₂ or O₃ as the only co-reactant, all 12 processes of Co, Cu, Ni and W really gave oxides, but it gave the metal in 7. It was off by a mean 122 K (23% of the absolute temperature; +89 K with its sign) in 11 lowest reported temperatures of growth, most of all on the nitrides, against 79 K for guessing their median. In 11 temperatures of decomposition, many only bounds and none on Cu or Ni, it was off by 264 K (51%; +264 K), or 135 K (26%; +84 K) with graphite, against 66 K. Those figures count as 650 °C the 2 that didn't grow below that, and the 7 that didn't decompose (1 with graphite)."], "members": [{"member": "NiSi(010)", "note": "Any metal from the precursor by itself grows at this compound face's rates, though it would soon cover the face, so such growth may be false. The precursor's carbon has no sink in the model's main runs, so any that stays shuts the face, and limits the growth by assumption. A lack of deposition by the precursor alone, or a window's upper end, is therefore no sign that it's stable. Only bare C atoms and chains become graphite, so any other fragments can jam the face, and delay that by over 100 K. Each functional takes free Ni(tmeda)Cl2 at its own lowest spin, with 0 unpaired electrons in rev-vdW-DF2, but 2 in r²SCAN+rVV10 and 2 in RPBE. On the face they all began from rev-vdW-DF2's spin, so one that favours another may bind it too weakly, by up to several tenths of an eV. Near or below the simulated amounts of Ni*, DFT's layers rebuild the face or react, so their saturation is unsure, and a real face may go on reacting."}, {"member": "NiSi(111)", "note": "No temperature can be given in r²SCAN+rVV10. With shared crowding, 898 K. Any metal from the precursor by itself grows at this compound face's rates, though it would soon cover the face, so such growth may be false. The precursor's carbon has no sink in the model's main runs, so any that stays shuts the face, and limits the growth by assumption. A lack of deposition by the precursor alone, or a window's upper end, is therefore no sign that it's stable. In the other limit, if its carbon can also become graphite with no barrier, which may be too easy, the precursor alone first goes on depositing at 650 °C in rev-vdW-DF2. Only bare C atoms and chains become graphite, so any other fragments can jam the face, and delay that by over 100 K. Each functional takes free Ni(tmeda)Cl2 at its own lowest spin, with 0 unpaired electrons in rev-vdW-DF2, but 2 in r²SCAN+rVV10 and 2 in RPBE. On the face they all began from rev-vdW-DF2's spin, so one that favours another may bind it too weakly, by up to several tenths of an eV.", "rev-vdW-DF2": 923.0, "optB88-vdW": 898.0, "RPBE": 848.0}, {"member": "NiSi₂(111)", "note": "With shared crowding, 898 K. Any metal from the precursor by itself grows at this compound face's rates, though it would soon cover the face, so such growth may be false. The precursor's carbon has no sink in the model's main runs, so any that stays shuts the face, and limits the growth by assumption. A lack of deposition by the precursor alone, or a window's upper end, is therefore no sign that it's stable. In the other limit, if its carbon can also become graphite with no barrier, which may be too easy, the precursor alone first goes on depositing at 575 °C in rev-vdW-DF2. Only bare C atoms and chains become graphite, so any other fragments can jam the face, and delay that by over 100 K. Each functional takes free Ni(tmeda)Cl2 at its own lowest spin, with 0 unpaired electrons in rev-vdW-DF2, but 2 in r²SCAN+rVV10 and 2 in RPBE. On the face they all began from rev-vdW-DF2's spin, so one that favours another may bind it too weakly, by up to several tenths of an eV. Near or below the simulated amounts of Ni* and Cl*, DFT's layers rebuild the face or react, so their saturation is unsure, and a real face may go on reacting.", "rev-vdW-DF2": 848.0, "r²SCAN+rVV10": 848.0, "optB88-vdW": 848.0, "RPBE": 723.0}, {"member": "δ-Ni₂Si(100)", "note": "With shared crowding, 673 K. Any metal from the precursor by itself grows at this compound face's rates, though it would soon cover the face, so such growth may be false. The precursor's carbon has no sink in the model's main runs, so any that stays shuts the face, and limits the growth by assumption. A lack of deposition by the precursor alone, or a window's upper end, is therefore no sign that it's stable. In the other limit, if its carbon can also become graphite with no barrier, which may be too easy, the precursor alone first goes on depositing at 350 °C in rev-vdW-DF2. Only bare C atoms and chains become graphite, so any other fragments can jam the face, and delay that by over 100 K. NiCl2 leaves as fast as its vapour pressure in the model allows at 350 to 375 °C in r²SCAN+rVV10. That rate is an upper bound, and the pressure can be several powers of ten off, so any etching, onset or end of growth there is unsure. Each functional takes free Ni(tmeda)Cl2 at its own lowest spin, with 0 unpaired electrons in rev-vdW-DF2, but 2 in r²SCAN+rVV10 and 2 in RPBE. On the face they all began from rev-vdW-DF2's spin, so one that favours another may bind it too weakly, by up to several tenths of an eV.", "rev-vdW-DF2": 623.0, "r²SCAN+rVV10": 723.0, "optB88-vdW": 673.0, "RPBE": 848.0}]}, {"quantity": "the width of the film's window of self-limited growth up to 400 °C, in K (25 for each temperature in it)", "methods_and_checks": ["Our own mean-field simulations of thermal ALD on one face of the film, every 25 °C from 50 to 650 °C, with rate constants from plane-wave DFT: rev-vdW-DF2's structures and vibrations, and each functional's single points. Doses are 10 Pa of the precursor for 2 s and 100 Pa of each co-reactant for 10 s. optB88-vdW is close kin to rev-vdW-DF2, and RPBE has no dispersion, which can give a molecule a false barrier to landing. The model has only the film's own surface and buries free carbon only where a quantity says so, so it can miss the decomposition that ends a real window. It assumes that by-products never return, so that an uphill cycle can run, that a dose of Si or B limits itself, and that just one layer of a compound film can react in a cycle, and mixes freely. It also assumes that H and a co-reactant's own species don't crowd the precursor's, though in DFT's layers they do. Many windows rest on that, so a note gives rev-vdW-DF2's value with shared crowding where it differs. Each cycle has its own list of steps, whose choice can change a carbon-bearing precursor's growth hundreds of times, and decide whether there is any. A full layer can jam, since a step's products need their whole size in it, which can give a false lack of growth. Growth counts as the film's where it's near its composition, the precursor doesn't go on depositing with its residues, and no one foreign solid stays favoured, with over one atom a nm² of its foreign elements on the face, through all the doses (in unlimited growth, the precursor's) of the last cycle, or of most of the last ones where they swing. One usually is after some dose, so a real film may be impure. Growth doesn't count as self-limited where a longer dose of the precursor, or of a co-reactant with Al or Zn, was found to raise the deposit steeply, to several layers. All four functionals put every checked deposition from a halide, a carbonyl or RuO4 too far uphill, by about half of its enthalpy's mean size, so a lack of growth, or etching, may be false even where they agree. This model missed our pass mark against published processes (70% of each outcome right, and temperatures within 50 K, better than guessing their median and 75% in order). So did an earlier version, whose cases guided its changes. It ran at its own doses, on flat faces, and is fitted to no case, but wasn't built blind to any. Growth counted, self-limited or not, at any temperature that the paper tried, unless one foreign solid stayed favoured. The figures are rev-vdW-DF2's. Its new cases are too few for a pass. Of 6 processes that grew the metal, it grew it in 3, but all of those are just old cases with one more dose. In 6 that grew an oxide or a nitride, it grew no metal, but nothing else either. For 7 precursors, its temperatures of decomposition were a mean 219 K from the published ones (42% of the absolute temperature; +162 K with its sign), or 120 K (23%; +40 K) if their carbon can become graphite, against 85 K for guessing their median. Many of the published ones are only upper bounds, and one is disputed. On the old cases, which are no test of the changes, it grew the metal in 19 of the 24 that did (RPBE in 4, and rev-vdW-DF2 in 2 if every adsorbate crowds every other), and wrongly in 3 of the 11 that didn't. It was off by 78 K (16%; +58 K) in 18 lowest reported temperatures of growth, against 47 K for guessing, and by 267 K (50%; +255 K) in 8 of decomposition, or 126 K (24%; +37 K) with graphite, against 86 K. Temperatures outside 50 to 650 °C count as those ends, and without graphite 9 of the 15 precursors didn't decompose below 650 °C. Most of the processes that grew the metal burn the ligands of Ru, Rh or Ir, and none confirms the model's growth from a chloride, or of a silicide or an aluminide. The model also missed our pass mark on published processes for Co, Cu, Ni, Pt, W and four nitrides, with no silicide or aluminide among them. They were listed beforehand, but the model was then changed after runs on closely related cycles, and a few weren't calculated. In rev-vdW-DF2 it grew the metal in 13 of 15 that did (7 if every adsorbate crowds every other, and 4 in RPBE), though two of those were only a Cu precursor's own decomposition. The count stayed at 13 until more of nitrogen's steps were added, which made it 14, but that came after these results had been seen, so the gain is no test. It grew the metal in just 2 of 12 more that had been set aside as poorer tests. It grew a conducting nitride in 2 of 10 that did, and only from 450 °C. Of 28 that gave an oxide, another nitride or nothing, it wrongly grew the conductor in 11 (4 with that crowding), and nothing in 14. With O₂ or O₃ as the only co-reactant, all 12 processes of Co, Cu, Ni and W really gave oxides, but it gave the metal in 7. It was off by a mean 122 K (23% of the absolute temperature; +89 K with its sign) in 11 lowest reported temperatures of growth, most of all on the nitrides, against 79 K for guessing their median. In 11 temperatures of decomposition, many only bounds and none on Cu or Ni, it was off by 264 K (51%; +264 K), or 135 K (26%; +84 K) with graphite, against 66 K. Those figures count as 650 °C the 2 that didn't grow below that, and the 7 that didn't decompose (1 with graphite)."], "members": [{"member": "NiSi(010)", "note": "Any metal from the precursor by itself grows at this compound face's rates, though it would soon cover the face, so such growth may be false. The precursor's carbon has no sink in the model's main runs, so any that stays shuts the face, and limits the growth by assumption. A lack of deposition by the precursor alone, or a window's upper end, is therefore no sign that it's stable. Only bare C atoms and chains become graphite, so any other fragments can jam the face, and delay that by over 100 K. NiCl2 leaves as fast as its vapour pressure in the model allows at 350 °C in r²SCAN+rVV10. That rate is an upper bound, and the pressure can be several powers of ten off, so any etching, onset or end of growth there is unsure. Each functional takes free Ni(tmeda)Cl2 at its own lowest spin, with 0 unpaired electrons in rev-vdW-DF2, but 2 in r²SCAN+rVV10 and 2 in RPBE. On the face they all began from rev-vdW-DF2's spin, so one that favours another may bind it too weakly, by up to several tenths of an eV. Near or below the simulated amounts of Ni*, DFT's layers rebuild the face or react, so their saturation is unsure, and a real face may go on reacting.", "rev-vdW-DF2": 0.0, "r²SCAN+rVV10": 0.0, "optB88-vdW": 0.0, "RPBE": 0.0}, {"member": "NiSi(111)", "note": "Any metal from the precursor by itself grows at this compound face's rates, though it would soon cover the face, so such growth may be false. The precursor's carbon has no sink in the model's main runs, so any that stays shuts the face, and limits the growth by assumption. A lack of deposition by the precursor alone, or a window's upper end, is therefore no sign that it's stable. In the other limit, if its carbon can also become graphite with no barrier, which may be too easy, the precursor alone first goes on depositing at 650 °C in rev-vdW-DF2. Only bare C atoms and chains become graphite, so any other fragments can jam the face, and delay that by over 100 K. Each functional takes free Ni(tmeda)Cl2 at its own lowest spin, with 0 unpaired electrons in rev-vdW-DF2, but 2 in r²SCAN+rVV10 and 2 in RPBE. On the face they all began from rev-vdW-DF2's spin, so one that favours another may bind it too weakly, by up to several tenths of an eV.", "rev-vdW-DF2": 0.0, "r²SCAN+rVV10": 0.0, "optB88-vdW": 0.0, "RPBE": 0.0}, {"member": "NiSi₂(111)", "note": "Any metal from the precursor by itself grows at this compound face's rates, though it would soon cover the face, so such growth may be false. The precursor's carbon has no sink in the model's main runs, so any that stays shuts the face, and limits the growth by assumption. A lack of deposition by the precursor alone, or a window's upper end, is therefore no sign that it's stable. In the other limit, if its carbon can also become graphite with no barrier, which may be too easy, the precursor alone first goes on depositing at 575 °C in rev-vdW-DF2. Only bare C atoms and chains become graphite, so any other fragments can jam the face, and delay that by over 100 K. Each functional takes free Ni(tmeda)Cl2 at its own lowest spin, with 0 unpaired electrons in rev-vdW-DF2, but 2 in r²SCAN+rVV10 and 2 in RPBE. On the face they all began from rev-vdW-DF2's spin, so one that favours another may bind it too weakly, by up to several tenths of an eV. A functional was run so long at one temperature at most, so growth may start late at others too. Near or below the simulated amounts of Ni* and Cl*, DFT's layers rebuild the face or react, so their saturation is unsure, and a real face may go on reacting.", "rev-vdW-DF2": 0.0, "r²SCAN+rVV10": 0.0, "optB88-vdW": 0.0, "RPBE": 0.0}, {"member": "δ-Ni₂Si(100)", "note": "With shared crowding, 0 K. At 150 °C rev-vdW-DF2 favours solid NiCl2 after SiCl4, by 0.03 eV an atom. The model keeps such atoms on top, for another dose to remove, so a real film may be less pure, or that solid. Any metal from the precursor by itself grows at this compound face's rates, though it would soon cover the face, so such growth may be false. The precursor's carbon has no sink in the model's main runs, so any that stays shuts the face, and limits the growth by assumption. A lack of deposition by the precursor alone, or a window's upper end, is therefore no sign that it's stable. In the other limit, if its carbon can also become graphite with no barrier, which may be too easy, the precursor alone first goes on depositing at 350 °C in rev-vdW-DF2. Only bare C atoms and chains become graphite, so any other fragments can jam the face, and delay that by over 100 K. That rate is an upper bound, and the pressure can be several powers of ten off, so any etching, onset or end of growth there is unsure. Each functional takes free Ni(tmeda)Cl2 at its own lowest spin, with 0 unpaired electrons in rev-vdW-DF2, but 2 in r²SCAN+rVV10 and 2 in RPBE. On the face they all began from rev-vdW-DF2's spin, so one that favours another may bind it too weakly, by up to several tenths of an eV. In rev-vdW-DF2 at 150 °C more of the metal goes into Ni31Si12 than into Ni2Si. It counts as the film because the whole deposit is within 9 at.% of its composition.", "RPBE": 0.0}]}]}